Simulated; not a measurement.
{"material": "CaRh2Ge2", "structure_type": "space group I4/mmm", "space_group": "I4/mmm (139)", "method": "Plane-wave PAW DFT, on a perfect, fully ordered crystal. r²SCAN, PBEsol and RPBE each relaxed it at 0 K within its space group, and searched its primitive cell for a lower electronic or magnetic state. Each keeps its own lattice. The main method is r²SCAN, whose lattice and moments any further method takes, with no such search. Spin–orbit coupling is left out unless it's named. The values are thermal means at 295 K over the interpolated bands' Fermi surface, of both spins. ρλ is the resistivity times the mean free path if every state has the same path, and at equal specularity and reflection a lower one usually means that walls and grain boundaries cost less. Its mean is that of the mean conductivity. The ballistic conductance is per area of the named plane. Sheets are counted in the double-zone scheme where the space group sticks bands together. A separate HSE06 run did search for a lower state, and the doubts give its result. These values have no lab check of their own.", "conventional_cell_by_method": {"r²SCAN": {"a_A": 4.142, "c_A": 10.4095}, "PBEsol": {"a_A": 4.1169, "c_A": 10.3493}, "RPBE": {"a_A": 4.2128, "c_A": 10.5788}}, "primitive_cell_in_r²SCAN": {"vectors_A": [[-2.071, 2.071, 5.2047], [2.071, -2.071, 5.2047], [2.071, 2.071, -5.2047]], "fractional_sites": [["Ca", 0.0, 0.0, 0.0], ["Rh", 0.75, 0.25, 0.5], ["Rh", 0.25, 0.75, 0.5], ["Ge", 0.3734, 0.3734, 0.0], ["Ge", 0.6266, 0.6266, 0.0]]}, "by_method": {"r²SCAN": {"rho_lambda_1e-16_ohm_m2": {"along a": 21.6, "along c": 14.3, "mean": 18.4}, "ballistic_conductance_1e15_S_m2": {"(001)": 0.481, "(100)": 0.368, "(110)": 0.367, "(101)": 0.391, "(111)": 0.375, "mean over all planes": 0.407}, "area_of_both_spins_per_A2": 16.6, "mean_speed_1e5_m_s": 7.16, "states_per_eV_and_atom": 0.272}, "PBEsol": {"rho_lambda_1e-16_ohm_m2": {"along a": 21.3, "along c": 13.5, "mean": 17.9}, "ballistic_conductance_1e15_S_m2": {"(001)": 0.506, "(100)": 0.377, "(110)": 0.375, "(101)": 0.4, "(111)": 0.384, "mean over all planes": 0.419}, "area_of_both_spins_per_A2": 17.1, "mean_speed_1e5_m_s": 6.77, "states_per_eV_and_atom": 0.292}, "RPBE": {"rho_lambda_1e-16_ohm_m2": {"along a": 21.5, "along c": 14.7, "mean": 18.6}, "ballistic_conductance_1e15_S_m2": {"(001)": 0.467, "(100)": 0.365, "(110)": 0.368, "(101)": 0.388, "(111)": 0.375, "mean over all planes": 0.403}, "area_of_both_spins_per_A2": 16.4, "mean_speed_1e5_m_s": 6.44, "states_per_eV_and_atom": 0.315}, "r²SCAN with spin–orbit coupling": {"rho_lambda_1e-16_ohm_m2": {"along a": 21.6, "along c": 14.4, "mean": 18.5}, "ballistic_conductance_1e15_S_m2": {"(001)": 0.48, "(100)": 0.368, "(110)": 0.366, "(101)": 0.391, "(111)": 0.375, "mean over all planes": 0.406}, "area_of_both_spins_per_A2": 16.6, "mean_speed_1e5_m_s": 7.09, "states_per_eV_and_atom": 0.273}, "LAK": {"rho_lambda_1e-16_ohm_m2": {"along a": 21.6, "along c": 14.2, "mean": 18.4}, "ballistic_conductance_1e15_S_m2": {"(001)": 0.487, "(100)": 0.368, "(110)": 0.368, "(101)": 0.392, "(111)": 0.376, "mean over all planes": 0.408}, "area_of_both_spins_per_A2": 16.6, "mean_speed_1e5_m_s": 7.33, "states_per_eV_and_atom": 0.264}, "TASK": {"rho_lambda_1e-16_ohm_m2": {"along a": 20.6, "along c": 14.7, "mean": 18.2}, "ballistic_conductance_1e15_S_m2": {"(001)": 0.471, "(100)": 0.378, "(110)": 0.378, "(101)": 0.401, "(111)": 0.386, "mean over all planes": 0.413}, "area_of_both_spins_per_A2": 16.8, "mean_speed_1e5_m_s": 7.58, "states_per_eV_and_atom": 0.26}, "HSE06": {"rho_lambda_1e-16_ohm_m2": {"along a": 22.4, "along c": 13.9, "mean": 18.6}, "ballistic_conductance_1e15_S_m2": {"(001)": 0.49, "(100)": 0.359, "(110)": 0.357, "(101)": 0.386, "(111)": 0.367, "mean over all planes": 0.403}, "area_of_both_spins_per_A2": 16.4, "mean_speed_1e5_m_s": 8.65, "states_per_eV_and_atom": 0.219}}, "mean_rho_lambda": {"range_across_methods_as_percent_of_their_mean": 4.0, "over_copper's_in_the_same_functional": {"r²SCAN": 2.81, "PBEsol": 2.74, "RPBE": 2.69, "r²SCAN with spin–orbit coupling": 2.8, "LAK": 2.79, "TASK": 2.76, "HSE06": 2.83}}, "sheets_in_r²SCAN_at_0_K_with_at_least_1_percent_of_the_area": [{"copies": 1, "form": "closed, around holes", "percent_of_the_area": 53.0, "mean_speed_1e5_m_s": 8.38}, {"copies": 1, "form": "open", "percent_of_the_area": 47.0, "mean_speed_1e5_m_s": 5.86}], "percent_of_the_projected_states_within_0.1_eV_of_the_Fermi_level_in_r²SCAN": {"Ca s": 2, "Ca p": 2, "Ca d": 6, "Rh s": 3, "Rh p": 3, "Rh d": 43, "Ge s": 5, "Ge p": 35, "Ge d": 1}, "notes_on_the_results": {"doubts": ["In HSE06 the program warned of a possible lower state, with a gap or unpaired spins, though true metals can get that warning too. A search of the primitive cell found none."]}, "run_times": ["r²SCAN relaxation of the crystal, with a search for lower electronic states, in the DFT code (5 atoms): 194 s on 32 vCPUs (AMD EPYC).", "PBEsol relaxation of the crystal, with a search for lower electronic states, in the DFT code (5 atoms): 293 s on 32 vCPUs (AMD EPYC 9755).", "RPBE relaxation of the crystal, with a search for lower electronic states, in the DFT code (5 atoms): 240 s on 32 vCPUs (AMD EPYC 9755).", "r²SCAN Fermi surface, in the DFT code (5 atoms): 50 s on 16 vCPUs (AMD EPYC).", "PBEsol Fermi surface, in the DFT code (5 atoms): 35 s on 16 vCPUs (Intel Xeon).", "RPBE Fermi surface, in the DFT code (5 atoms): 12 s on 16 vCPUs (AMD EPYC).", "r²SCAN with spin–orbit coupling Fermi surface, in the DFT code (5 atoms): 46 s on 16 vCPUs (AMD EPYC).", "LAK Fermi surface, in the DFT code (5 atoms): 21 s on 16 vCPUs (AMD EPYC).", "TASK Fermi surface, in the DFT code (5 atoms): 58 s on 16 vCPUs (Intel Xeon).", "HSE06 Fermi surface, in the DFT code (5 atoms): 39 s on 16 vCPUs (AMD EPYC).", "HSE06 Fermi surface after a search for lower electronic states, in the DFT code (5 atoms): 545 s on 16 vCPUs (Intel Xeon Platinum 8488C)."]}